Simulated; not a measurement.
{"reaction": "Mo(EtCp)2 + CH3OH → MoH(CH3O)(EtCp)2", "what": "Oxidative addition in the gas: the metal inserts into the O–H bond of CH3OH.", "abbreviations": {"EtCp": "ethylcyclopentadienyl, C7H9"}, "about": "One reaction of two uncharged molecules in the gas. The first is a precursor for atomic layer or chemical vapour deposition, a fragment of one or the product of its earlier exchanges, and the other a co-reactant, etchant, by-product or radical that it may meet. Such reactions run where doses overlap, and are only analogues of those on a surface. The reaction was listed by rule, so the same pair may react faster in another way, and its molecules may never have been made. Each is taken as a monomer, though some, such as BH3 and many of Al's, dimerise. Formulas show which atoms are joined, and no multiple bonds.", "method": {"program": "PySCF 2.15.1, in Gaussian basis sets with density fitting. Elements beyond Kr have scalar-relativistic core potentials, and lighter ones no relativity.", "search": "The learned potential OrbMol-v2 searched each molecule's shapes, conformers and spins. It sought the path from random guesses with the bonds half made, and by drawing the free molecules together, and followed each saddle down on both sides. Isomers of one complex are taken to interconvert freely.", "structures": "The lowest few forms of each molecule and the lowest path's saddles were relaxed in ωB97X-D3(BJ), in def2-TZVP with def2-SVP on C and H. So were that path's intermediates, and the reactants' complex and the deepest one where the potential binds them by over 34 kJ/mol, in one whole spin. That functional also gave the harmonic vibrations (by finite differences), the dipoles, the Mayer bond orders and the Hirshfeld charges, whose free atoms are spherical, spin-restricted Hartree–Fock ones.", "energies": "Single points on those structures in def2-TZVPD, with no counterpoise correction. ωB97M-V is the main method, and each molecule has the spin that is lowest in it. Open shells are unrestricted, and so is a singlet saddle, pair's complex or molecule with a partly filled d shell, where ωB97X-D3(BJ) finds that lower. Those states were tested for stability only in that functional, from which the others start. The d⁰ molecules of Cr, Ru and Os were tested too, unless a doubt says otherwise, but are taken as open shells only where all four functionals prefer that by 8 kJ/mol or more, since exact exchange favours it. Other singlet molecules are restricted and untested. r²SCAN has no exact exchange, and usually puts barriers too low. Spin–orbit coupling is left out, but for the levels of free O, OH and halogen atoms, which are from separate first-order PBE0 runs in our DFT code.", "thermal_terms": "Ideal gases at 1 bar, of rigid rotors with unscaled harmonic vibrations, each in one conformer. The entropy of modes under about 100 cm⁻¹ is damped by Grimme's formula. All the methods share these terms.", "rates": "Transition-state theory from the free reactants over each saddle, with Eckart's tunnelling. That is in series with their meeting, as hard spheres 5 Å across, and with the products' parting, by detailed balance with such a meeting (or for a single product, with its falling apart at kT/h). They're forward rates, in the limit of high pressure, with any complex in a steady state. An error of 10 kJ/mol changes one eightfold at 300 °C. The shared entropies' error can be tenfold too, and isn't in the spread."}, "known_errors": ["Against measurements on small molecules, ωB97M-V missed three of our five marks. Its reaction enthalpies are off by 7 kJ/mol on average (8%) in 27 cases with no transition metal, which passed, and by 20 (24%) in 14 with one, which missed. Its 16 rates of abstraction are off threefold on average, which passed. Its 12 other rates are off twentyfold, and their changes between like cases by 106%, which missed. The worst are its only two of transition metals: Ti(NMe2)4 with NH3 is ten million times too slow, for no known reason, and Fe(CO)4 with H2, which changes spin, 20,000 times too fast. Its 20 activation energies are off by 7 kJ/mol (42%), which missed. In that order CCSD(T), which lacks that Ti case, is off by 6%, 16%, elevenfold, eightfold and 21%. Four more cases have no calculated rate. Nearly all the rates are of silanes and germanes, and none is of Mo, W, Ru, Rh or Ir, nor of an exchange between centres, a silylation, an addition to an oxo or a transfer of O.", "In 47 random cases with a rate, most of them small, a separate search from other random starts gave one over ten times higher in 1 (2%), by 300,000 times, and over ten times lower in 2.", "DFT refines only the potential's lowest saddle for a stage, unless that fails. "], "molecules": {"Mo(EtCp)2": {"spin": "triplet", "other_spins_over_it_kJ_mol": {"singlet, as one determinant that mixes spins (⟨S²⟩ is 0.99 in ωB97M-V), so the pure spin's gap can be twice this": {"ωB97M-V": 29.4, "PW6B95-D3(BJ)": 28.2, "PBE0-D3(BJ)": 30.3, "r²SCAN-D4": 33.1}}, "charges_e": ["Mo +0.36"], "dipole_D": 1.06, "symmetry_number": 2}, "CH3OH": {"spin": "singlet", "reacting_bonds": ["O–H 0.96 Å, order 0.98"], "charges_e": ["O -0.26"], "dipole_D": 1.78, "symmetry_number": 1}, "MoH(CH3O)(EtCp)2": {"spin": "singlet", "reacting_bonds": ["Mo–O 2.03 Å, order 0.72", "Mo–H 1.65 Å, order 0.86"], "charges_e": ["Mo +0.48"], "dipole_D": 1.8, "symmetry_number": 1}}, "the_parted_bond_in_the_product": "O–H 2.42 Å, order 0.00", "reaction_enthalpy_at_298_K_kJ_mol": {"ωB97M-V": -98.9, "PW6B95-D3(BJ)": -109.1, "PBE0-D3(BJ)": -96.9, "r²SCAN-D4": -126.5, "range": "29.6 kJ/mol, 27% of their mean size", "signs": "agree"}, "of_which_zero_point_kJ_mol": 7.2, "reaction_entropy_at_298_K_J_mol_K": -214.3, "ωB97M-V_reaction_free_energy_at_1_bar_kJ_mol": {"100 °C": -19.2, "200 °C": 1.8, "300 °C": 22.5, "400 °C": 43.0}, "paths": [{"whole_spin": "singlet", "tries": 224, "path": "The lowest found. A lower one may exist.", "stages": [{"saddle_between": "the reactants' complex and the product, by descents on the potential, whose saddle is like this one", "imaginary_mode_cm-1": "1334i", "enthalpy_over_the_free_reactants_at_298_K_kJ_mol": {"ωB97M-V": 54.8, "PW6B95-D3(BJ)": 40.8, "PBE0-D3(BJ)": 48.0, "r²SCAN-D4": 26.3, "range": "28.5 kJ/mol, 67% of their mean size", "signs": "agree"}, "of_which_zero_point_kJ_mol": -1.4, "entropy_at_298_K_J_mol_K": -194.0, "parting": ["O–H 1.30 Å, order 0.36"], "forming": ["Mo–O 2.22 Å, order 0.36", "Mo–H 1.75 Å, order 0.50"], "charge_on_the_first_reactants_atoms_e": 0.16, "structure_Å": "Mo 0.00 0.00 0.00; C -2.80 -2.71 -0.33; H -3.11 -3.75 -0.45; H -2.11 -2.64 0.53; H -3.70 -2.12 -0.08; C -2.12 -2.18 -1.59; H -1.27 -2.83 -1.86; H -2.83 -2.23 -2.44; C -1.62 -0.77 -1.47; C -2.18 0.29 -0.72; H -3.03 0.18 -0.05; C -1.44 1.50 -0.93; H -1.68 2.49 -0.55; C -0.38 1.19 -1.84; H 0.33 1.90 -2.25; C -0.49 -0.20 -2.16; H 0.14 -0.74 -2.86; C 2.40 2.87 1.22; H 3.15 2.87 0.42; H 2.64 3.69 1.90; H 1.41 3.07 0.76; C 2.37 1.53 1.96; H 1.67 1.58 2.81; H 3.37 1.34 2.40; C 1.99 0.36 1.10; C 2.21 0.19 -0.30; H 2.66 0.93 -0.97; C 1.80 -1.14 -0.66; H 1.89 -1.58 -1.65; C 1.32 -1.81 0.52; H 0.99 -2.85 0.59; C 1.44 -0.88 1.57; H 1.08 -1.04 2.59; C -2.18 0.84 2.30; H -2.23 1.11 3.37; H -2.48 1.73 1.72; H -2.93 0.05 2.12; O -0.88 0.40 2.00; H -0.26 1.23 1.21"}]}, {"whole_spin": "triplet", "tries": 176, "path": "The lowest found. A lower one may exist.", "stages": [{"imaginary_mode_cm-1": "905i", "enthalpy_over_the_free_reactants_at_298_K_kJ_mol": {"ωB97M-V": 134.6, "PW6B95-D3(BJ)": 120.0, "PBE0-D3(BJ)": 124.0, "r²SCAN-D4": 93.5, "range": "41.1 kJ/mol, 35% of their mean size", "signs": "agree"}, "of_which_zero_point_kJ_mol": -5.8, "entropy_at_298_K_J_mol_K": -173.0, "parting": ["O–H 1.61 Å, order 0.17"], "forming": ["Mo–O 2.60 Å, order 0.31", "Mo–H 1.69 Å, order 0.69"], "charge_on_the_first_reactants_atoms_e": 0.35, "spin_on_them": 1.69, "structure_Å": "Mo 0.00 0.00 0.00; C -2.70 1.36 -2.99; H -1.65 1.56 -3.23; H -3.04 0.51 -3.60; H -3.28 2.25 -3.30; C -2.90 1.09 -1.50; H -3.97 0.93 -1.29; H -2.58 1.96 -0.90; C -2.14 -0.11 -1.00; C -2.24 -0.69 0.30; H -2.88 -0.32 1.10; C -1.39 -1.82 0.38; H -1.26 -2.47 1.25; C -0.73 -1.96 -0.87; H -0.02 -2.74 -1.15; C -1.18 -0.90 -1.72; H -0.89 -0.74 -2.76; C 0.37 3.38 -1.70; H -0.59 2.87 -1.57; H 0.87 2.97 -2.60; H 0.18 4.44 -1.88; C 1.22 3.19 -0.44; H 2.17 3.75 -0.53; H 0.67 3.60 0.42; C 1.55 1.75 -0.14; C 1.86 0.72 -1.07; H 1.89 0.82 -2.16; C 2.20 -0.47 -0.34; H 2.50 -1.42 -0.77; C 2.06 -0.17 1.04; H 2.22 -0.87 1.86; C 1.66 1.18 1.16; H 1.46 1.71 2.09; C -2.28 2.17 1.82; H -2.23 1.49 2.70; H -3.23 1.93 1.29; H -2.40 3.19 2.23; O -1.15 2.11 1.01; H -0.57 0.67 1.44"}]}], "rates": {"whole_spin": "singlet", "°C": [100, 200, 300, 400], "log10_rate_constant_cm3_per_molecule_and_s": {"ωB97M-V": [-23.7, -22.1, -21.0, -20.2], "PW6B95-D3(BJ)": [-21.7, -20.6, -19.7, -19.1], "PBE0-D3(BJ)": [-22.7, -21.4, -20.4, -19.7], "r²SCAN-D4": [-19.7, -19.0, -18.4, -18.0], "range": [4.0, 3.1, 2.6, 2.2]}, "ωB97M-V_log10_chance_per_collision": [-14.3, -12.8, -11.7, -10.9], "ωB97M-V_limited_at_300_°C_by": "a saddle", "ωB97M-V_tunnelling_factor_at_the_highest_saddle": [3.7, 2.2, 1.7, 1.4]}, "doubts": ["A single product has to lose its energy in collisions, so at a reactor's low pressure the rate can be far lower, or the product may fall apart in another way.", "Some of these results are doubtful; see the notes after them."], "notes_on_the_results": {"doubts": ["The rate is the singlet path's, which the reactants in their lowest spins can reach only by a change of spin. That crossing wasn't calculated, and can make it far slower.", "The triplet path, which the reactants enter with no crossing, gives a log10 rate constant of -27.2 at 300 °C in ωB97M-V, which is what would remain if they never crossed on the way in."]}, "run_times": ["search over shapes, conformers and spins, with the learned potential OrbMol-v2, 2 runs (33 to 39 atoms): 263 to 435 s each on 16 vCPUs (Intel Xeon).", "ωB97X-D3(BJ) relaxations and vibrations, and single points in four functionals, in PySCF, 2 runs (33 to 39 atoms): 12,511 to 15,390 s each on 16 vCPUs (AMD EPYC).", "search over shapes, conformers and spins, with the learned potential OrbMol-v2 (6 atoms): 12 s on 4 vCPUs (AMD EPYC).", "ωB97X-D3(BJ) relaxations and vibrations, and single points in four functionals, in PySCF (6 atoms): 31 s on 4 vCPUs (AMD EPYC).", "search for a reaction's path, with the learned potential OrbMol-v2, 4 runs (39 atoms): 2,268 to 3,200 s each on 16 vCPUs (AMD EPYC, Intel Xeon).", "ωB97X-D3(BJ) saddle search and vibrations, and single points in four functionals, in PySCF, 2 runs (39 atoms): 12,695 to 12,879 s each on 16 vCPUs (AMD EPYC, Intel Xeon)."]}